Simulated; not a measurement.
{"material": "Pnma SrCaGe(001) on R-3c AlF₃(0001)", "family": "junctions of semiconductors and insulators", "design": {"substrate": "AlF3", "film": "SrCaGe", "fit": 1}, "method": "One abrupt interface between two stoichiometric slabs in vacuum, at 0 K, with the film strained to the substrate. Indices are on the axes of each space group's standard setting. Each crystal was relaxed beforehand in r²SCAN+rVV10 in VASP. The learned potential PET-MAD ranked its faces and endings, and with D3 chose the arrangement, and but for magnetic metals and some other magnets set the film's thinning and inner displacements and each slab's far face, which DFT holds as they are. r²SCAN+rVV10 in our DFT code (PAW, 480 eV, dipole correction) relaxed up to 6 Å on each side of the interface, and the same atoms of each slab alone, for up to three pairs of endings. The values are those of the pair with the highest work of separation less the cost of its two cuts, which is the potential's less what the bare slabs gain in DFT. Band edges are those of the unstrained bulk crystals in HSE06, plus any spin–orbit shift from r²SCAN in VASP, lined up by the atoms' potentials in each slab's middle, and followed to the interface along any field there.", "check_against_measurements": {"summary": "The valence offsets were compared with published measurements on 103 pairs, whatever face was measured, and the conduction offsets on 40, many of them derived from measured gaps. They were 0.91 and 0.93 eV off (root mean square). Half of the valence offsets were within 0.38 eV, but 19 missed by over 1 eV, and the worst by 3.9 eV. Sorted afterwards, those with a face that is said to be made neutral by a partly filled plane, or with a warning of a field, did no better than predicting no change, and those with a gap of over 6 eV were about 1.2 eV off. The work and the dipole are unchecked. About a fifth of the library was added after this comparison: most of its magnets, ordered alloys and semimetals, every crystal of over 24 atoms, and those with Pr, Nd or a noble gas.", "properties": {"valence offset": {"bar": "missed, with a mean error in a change of 0.92 eV, against a bar of 0.35 and 1.76 for predicting no change", "least_change_taken_as_resolved": "0.95 eV"}, "conduction offset": {"bar": "missed, with a mean error in a change of 0.70 eV, against a bar of 0.35 and 1.42 for predicting no change", "least_change_taken_as_resolved": "0.95 eV"}}}, "known_limit": "Our DFT code often warns that a k-mesh, which is shifted off Γ, lacks the crystal's symmetry. For 107 bulk crystals with that warning, the HSE06 gaps were within 0.1 eV of VASP's. Its effect on the slabs is untested.", "warnings": ["Nothing tests how far the two crystals would react in time, or whether this interface could be grown. Other faces, endings or oxygen contents can give very different values."], "caution": "Some of these results are doubtful; see the notes after them.", "substrate": {"formula": "AlF3", "space_group": "R-3c", "lattice_lengths_A": [4.795, 4.795, 12.48], "face": "(0001)", "cells_in_the_ending": 2, "outer_planes_before_relaxing": "F₃, Al₂ at 1.0 Å, F₆ at 2.1 Å", "on_the_relaxed_bare_face": "each element's outermost atom lies at a depth of 0.0 Å for F and 1.4 Å for Al", "hse06_gap_eV": 10.75, "r2scan_rvv10_gap_without_spin_orbit_coupling_eV": 9.22, "spin_orbit_coupling_included": false, "bare_ionisation_energy_eV": 14.46, "bare_electron_affinity_eV": 3.71}, "film": {"formula": "SrCaGe", "space_group": "Pnma", "lattice_lengths_A": [8.089, 4.923, 9.116], "face": "(001)", "cells_in_the_ending": 1, "outer_planes_before_relaxing": "Sr, CaGe at 0.8 Å, CaGe at 2.5 Å", "on_the_relaxed_bare_face": "each element's outermost atom lies at a depth of 0.0 Å for Sr, 0.8 Å for Ge and 0.8 Å for Ca", "note": "The lattice lengths are the unstrained crystal's, and the bare levels the strained film's.", "hse06_gap_eV": 0.86, "r2scan_rvv10_gap_without_spin_orbit_coupling_eV": 0.73, "spin_orbit_coupling_included": true, "bare_ionisation_energy_eV": 2.69, "bare_electron_affinity_eV": 1.83}, "fit": "1 cell of SrCaGe(001) on 2 of AlF₃(0001), with [010] along [11-20], in 39.8 Å² and 102 atoms; the film is strained by +2.7% and −2.6% in the plane and +0.4% along its normal", "values": {"valence_offset_eV": 8.25, "conduction_offset_eV": -1.64, "work_of_separation_J_per_m2": 1.64, "shortest_distance_across_A": 2.3, "interface_dipole_eV": -3.52, "alignment": "straddling (type I), with the lower conduction edge in SrCaGe and the higher valence edge in SrCaGe"}, "standard_errors": {}, "definitions": {"valence_offset_eV": "The film's valence edge less the substrate's.", "conduction_offset_eV": "The film's conduction edge less the substrate's.", "work_of_separation_J_per_m2": "The energy to part the interface into two relaxed slabs, with the film still strained.", "shortest_distance_across_A": "The shortest distance between an atom of the substrate and one of the film.", "interface_dipole_eV": "How far joining raises the film's levels against the substrate's, from where a common vacuum level puts them."}, "search": ["the learned potential PET-MAD, with D3's dispersion, relaxed 64 placings of 2 pairs of endings, and has a work of separation of 1.75 J/m² for this one", "AlF₃(0001) is made neutral by a partly filled outer plane, and ends, before relaxing and in 2 cells of its face, in F₃, Al₂ at 1.0 Å, F₆ at 2.1 Å", "SrCaGe ends, before relaxing and in one cell of its face, in Sr, CaGe at 0.8 Å, CaGe at 2.5 Å"], "other_endings": ["in the same DFT with AlF₃ ending in F, Al at 1.0 Å, F₅ at 2.1 Å, which ranks 0.15 J/m² behind: valence offset +8.59 eV, conduction offset −1.30 eV, dipole −2.08 eV and work of separation 1.43 J/m², with a bare ionisation energy of 13.36 eV for AlF₃ and Ca–F nearest across (its joined cell's furthest atom, of F, moved 1.89 Å; less sure, for a rearranged joined cell and a rearranged bare slab)"], "bonding": "shortest distance across 2.30 Å (Ca–F, the film's atom first); contacts within 1.17 times their covalent radii and 0.7 Å of both atoms' shortest: Ca–F 7.5 per nm² at 2.30–2.45 Å, Ge–Al 2.5 per nm² at 2.47 Å, Sr–F 5.0 per nm² at 2.50–2.56 Å, Sr–Al 2.5 per nm² at 3.16 Å", "structure": {"cell_A": [[-2.398, 4.153, 0.0], [-7.193, -4.153, 0.0], [0.0, 0.0, 56.0]], "symbols": "F F F Al Al F F F F F F Al Al F F F F F F Al Al F F F F F F Al Al F F F F F F Al Al F F F F F F Al Al F F F F F F Al Al F F F F F F Al Al F F F F F F Al Al F F F Sr Ge Ca Ca Ge Sr Sr Ge Ca Ca Ge Sr Sr Ge Ca Ca Ge Sr Sr Ge Ca Ca Ge Sr Sr Ge Ca Ca Ge Sr", "substrate_atoms": 72, "positions_from_the_learned_potential_A": [[-7.16, 1.4, 7.24], [-3.46, 0.08, 7.84], [-2.07, 2.29, 7.45], [-4.78, -2.74, 8.85], [-2.57, 1.25, 8.62], [-3.91, 1.68, 9.74], [-1.84, 0.03, 9.77], [-3.86, -1.64, 9.8], [-6.3, -2.5, 9.65], [-6.73, -0.06, 9.64], [-1.51, 2.45, 9.82], [-2.36, -1.34, 10.8], [-7.27, -1.41, 10.78], [-3.35, -0.26, 11.84], [-5.3, 1.4, 11.82], [-3.33, 3.03, 11.86], [-8.13, -0.23, 11.82], [-7.67, -2.78, 11.86], [-5.78, -1.11, 11.79], [-4.81, 0.0, 12.87], [-9.58, -0.0, 12.89], [-1.44, 0.27, 13.92], [-1.91, 2.77, 13.92], [-3.84, 1.11, 13.92], [-6.24, 0.27, 13.92], [-4.31, -1.38, 13.92], [-6.24, -3.04, 13.92], [-2.4, 1.38, 14.96], [-7.19, 1.38, 14.96], [-3.35, 2.5, 16.0], [-2.88, -0.0, 16.0], [-0.96, 1.66, 16.0], [-5.75, -1.66, 16.0], [-7.68, -0.0, 16.0], [-5.75, 1.66, 16.0], [-4.8, 2.77, 17.04], [-7.19, -1.38, 17.04], [-8.63, -1.11, 18.08], [-6.71, -2.77, 18.08], [-1.44, -0.27, 18.08], [-3.84, -1.11, 18.08], [-4.31, 1.38, 18.08], [-6.24, -0.27, 18.08], [-2.4, 4.15, 19.12], [-4.8, -0.0, 19.12], [-0.96, 1.11, 20.16], [-2.88, 2.77, 20.16], [-8.15, 0.27, 20.16], [-5.75, 1.11, 20.16], [-5.28, -1.38, 20.16], [-3.35, 0.27, 20.16], [-2.37, 1.37, 21.15], [-4.82, -2.75, 21.19], [-6.25, -2.39, 22.35], [-6.81, 0.06, 22.35], [-1.51, 2.49, 22.31], [-3.81, 1.58, 22.2], [-1.77, -0.02, 22.18], [-3.81, -1.64, 22.19], [-7.33, -1.33, 23.37], [-4.72, 2.74, 23.14], [-8.29, -0.28, 24.54], [-7.73, -2.71, 24.52], [-5.92, -0.99, 24.52], [-3.28, -0.19, 24.05], [-5.26, 1.38, 24.19], [-3.38, 2.93, 24.38], [-0.36, -0.0, 25.57], [-4.59, 0.01, 25.11], [-4.24, -1.36, 26.18], [-2.08, 0.17, 26.16], [-5.0, 0.88, 26.54], [-7.27, 1.19, 48.76], [-4.52, 0.01, 47.93], [-1.92, 1.51, 47.93], [-4.98, 2.51, 46.45], [-9.46, -0.08, 46.28], [-6.27, -1.0, 45.53], [-2.66, 1.08, 44.23], [-5.91, 1.96, 43.58], [-8.64, 0.4, 43.24], [-5.32, -0.47, 41.91], [-8.06, -2.03, 41.57], [-4.15, 2.98, 40.95], [-7.74, 0.9, 39.62], [-4.46, 0.05, 39.01], [-1.73, 1.61, 38.66], [-5.05, 2.48, 37.34], [-9.51, -0.11, 36.99], [-6.23, -0.96, 36.38], [-2.63, 1.11, 35.05], [-5.91, 1.96, 34.43], [-8.64, 0.4, 34.09], [-5.32, -0.47, 32.76], [-8.06, -2.03, 32.41], [-4.17, 2.97, 31.75], [-7.61, 0.97, 30.51], [-4.41, 0.06, 29.92], [-1.78, 1.59, 29.53], [-2.54, -1.39, 27.85], [-9.23, -0.04, 27.99], [-6.37, -1.11, 27.42]], "relaxed_positions_A": [[-7.16, 1.4, 7.24], [-3.46, 0.08, 7.84], [-2.07, 2.29, 7.45], [-4.78, -2.74, 8.85], [-2.57, 1.25, 8.62], [-3.91, 1.68, 9.74], [-1.84, 0.03, 9.77], [-3.86, -1.64, 9.8], [-6.3, -2.5, 9.65], [-6.73, -0.06, 9.64], [-1.51, 2.45, 9.82], [-2.36, -1.34, 10.8], [-7.27, -1.41, 10.78], [-3.35, -0.26, 11.84], [-5.3, 1.4, 11.82], [-3.33, 3.03, 11.86], [-8.13, -0.23, 11.82], [-7.67, -2.78, 11.86], [-5.78, -1.11, 11.79], [-4.81, 0.0, 12.87], [-9.58, -0.0, 12.89], [-1.44, 0.27, 13.92], [-1.91, 2.77, 13.92], [-3.84, 1.11, 13.92], [-6.24, 0.27, 13.92], [-4.31, -1.38, 13.92], [-6.24, -3.04, 13.92], [-2.4, 1.38, 14.96], [-7.19, 1.38, 14.96], [-3.35, 2.5, 16.0], [-2.88, 0.0, 16.0], [-0.96, 1.66, 16.0], [-5.75, -1.66, 16.0], [-7.68, 0.0, 16.0], [-5.75, 1.66, 16.0], [-4.8, 2.77, 17.04], [-7.19, -1.38, 17.04], [-8.63, -1.11, 18.08], [-6.71, -2.77, 18.08], [-1.44, -0.27, 18.08], [-3.84, -1.11, 18.08], [-4.31, 1.38, 18.08], [-6.24, -0.27, 18.08], [-2.4, 4.15, 19.12], [-4.8, 0.0, 19.12], [-0.96, 1.11, 20.16], [-2.88, 2.77, 20.16], [-8.15, 0.27, 20.16], [-5.75, 1.11, 20.16], [-5.28, -1.38, 20.16], [-3.35, 0.27, 20.16], [-2.37, 1.37, 21.18], [-4.83, -2.75, 21.23], [-6.24, -2.38, 22.35], [-6.8, 0.04, 22.33], [-1.48, 2.48, 22.29], [-3.8, 1.6, 22.2], [-1.79, -0.03, 22.17], [-3.79, -1.65, 22.17], [-7.33, -1.31, 23.42], [-4.72, 2.75, 23.18], [-8.29, -0.28, 24.51], [-7.75, -2.71, 24.5], [-5.9, -0.98, 24.52], [-3.34, -0.22, 24.03], [-5.23, 1.38, 24.21], [-3.4, 2.99, 24.39], [-0.46, 0.05, 25.67], [-4.57, 0.01, 25.18], [-4.28, -1.35, 26.25], [-2.21, 0.19, 26.14], [-5.07, 0.9, 26.56], [-7.34, 1.21, 48.8], [-4.59, 0.03, 47.97], [-1.98, 1.53, 47.97], [-5.05, 2.54, 46.49], [-9.53, -0.05, 46.32], [-6.33, -0.97, 45.57], [-2.72, 1.11, 44.26], [-5.98, 1.99, 43.62], [-8.71, 0.43, 43.27], [-5.39, -0.44, 41.95], [-8.12, -2.0, 41.6], [-4.21, 3.0, 40.99], [-7.81, 0.93, 39.66], [-4.53, 0.07, 39.05], [-1.79, 1.63, 38.7], [-5.11, 2.51, 37.37], [-9.57, -0.08, 37.03], [-6.29, -0.94, 36.41], [-2.69, 1.14, 35.08], [-5.98, 1.99, 34.47], [-8.71, 0.43, 34.12], [-5.39, -0.44, 32.8], [-8.12, -2.0, 32.45], [-4.25, 2.99, 31.84], [-7.7, 0.99, 30.57], [-4.47, 0.11, 29.94], [-1.86, 1.63, 29.56], [-2.62, -1.42, 27.95], [-9.31, 0.01, 28.02], [-6.42, -1.05, 27.52]], "largest_force_eV_per_A": 0.066}, "notes_on_the_results": {"warnings": ["AlF₃'s bare levels, and so the dipole, are those of its partly filled plane, and may be far from a real surface's. So may the line-up, where the crystals hardly bond.", "The joined cell has rearranged, moving an atom of F in AlF₃ by 1.3 Å, and another search could end elsewhere.", "Alone, the slab of AlF₃ has rearranged, moving an atom of F by 1.5 Å. Its bare levels are that slab's, and the work is measured against it."]}, "run_times": ["structure search with the learned potential PET-MAD and D3 (102 atoms): 945 s on 16 vCPUs (AMD EPYC).", "r²SCAN+rVV10 potentials and edges of a bulk crystal in our DFT code, 2 runs (8 to 12 atoms): 9 to 16 s each on 16 vCPUs (AMD EPYC).", "HSE06 band edges of a bulk crystal in our DFT code, 2 runs (8 to 12 atoms): 9 to 10 s each on 16 vCPUs (AMD EPYC, Intel Xeon).", "r²SCAN+rVV10 relaxation of a slab in our DFT code, 5 runs (30 to 102 atoms): 19 to 356 s each on 16 vCPUs (AMD EPYC, Intel Xeon).", "r²SCAN+rVV10 single point of a slab in our DFT code, 5 runs (30 to 102 atoms): 47 to 163 s each on 16 vCPUs (AMD EPYC)."]}